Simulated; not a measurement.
{"series": "Adsorption of HNMe2 on H-ended (100) faces", "what_changes": "the semiconductor", "about": "These values are gathered from the members' own records, and the series may have further members that aren't given here. A pair of members is compared in the methods that have both. The methods disagree on it if two put it in opposite orders, each by more than any stated margin, and it's otherwise too close to tell if one is within that margin. Signs are counted likewise. A percentage is null where the mean size is within the margin. Agreement between methods doesn't show that they're right.", "quantities": [{"quantity": "adsorption energy, in eV", "methods_and_checks": ["Plane-wave PAW DFT, with one adsorbate in a periodic slab's cell. A learned potential proposed the poses, r²SCAN+rVV10 relaxed the best, and the other functionals took its lowest structure, which they relaxed again on metals and left as it was elsewhere, so another form may be lower in them. Each value is for the lowest structure found in which the adsorbate stays whole, counted from the clean slab and the free adsorbate, and is negative for binding. A member that reacted in every start, or in effect in its lowest structure, is missing. Reactions weren't searched for and no barrier was calculated, so a member with no remark on a lower product may be only metastable too. Members can also differ in their cell, as each one's coverage shows, and unlike surfaces in their slab's thickness and in how fully they're ended."], "members": [{"member": "diamond(100)-(2×1), with one H on each dimer atom", "note": "1.0 per nm²; no bond to the surface; its class is unchecked against measurements", "r²SCAN+rVV10": -0.3, "rev-vdW-DF2": -0.26, "RPBE-D3": -0.3, "HSE06-D3": -0.29, "ωB97M-V": -0.35}, {"member": "Si(100)-(2×1), with one H on each dimer atom", "note": "0.8 per nm²; no bond to the surface; its class is unchecked against measurements", "r²SCAN+rVV10": -0.31, "rev-vdW-DF2": -0.3, "RPBE-D3": -0.29, "HSE06-D3": -0.34, "ωB97M-V": -0.37}, {"member": "Si₀.₅Ge₀.₅(100)-(2×1), with one H on each dimer atom", "note": "0.8 per nm²; no bond to the surface; its class is unchecked against measurements", "r²SCAN+rVV10": -0.33, "rev-vdW-DF2": -0.31, "RPBE-D3": -0.31, "HSE06-D3": -0.36, "ωB97M-V": -0.38}, {"member": "Ge(100)-(2×1), with one H on each dimer atom", "note": "0.8 per nm²; no bond to the surface; its class is unchecked against measurements", "r²SCAN+rVV10": -0.31, "rev-vdW-DF2": -0.28, "RPBE-D3": -0.29, "HSE06-D3": -0.34, "ωB97M-V": -0.36}, {"member": "GaAs(100)-(2×2), ending in As dimers with one H each", "note": "0.8 per nm²; N partly bonded to the surface's As at 2.56 Å; its class is unchecked against measurements", "r²SCAN+rVV10": -0.54, "rev-vdW-DF2": -0.48, "RPBE-D3": -0.46, "HSE06-D3": -0.58, "ωB97M-V": -0.54}, {"member": "InP(100)-(2×2), ending in P dimers with one H each", "note": "0.7 per nm²; N partly bonded to the surface's In at 2.58 Å; its class is unchecked against measurements", "r²SCAN+rVV10": -0.66, "rev-vdW-DF2": -0.54, "RPBE-D3": -0.52, "HSE06-D3": -0.67, "ωB97M-V": -0.69}], "agreement": {"margin": 0.05, "all methods": {"on_each_member's_sign": {"agree": 6, "disagree": 0}, "on_each_pair's_order": {"agree": 9, "disagree": 0, "too_close_to_tell": 6}}, "rev-vdW-DF2 against r²SCAN+rVV10": {"on_each_member's_sign": {"agree": 6, "disagree": 0}, "on_each_pair's_order": {"agree": 9, "disagree": 0, "too_close_to_tell": 6}, "mean_difference": 0.0467, "mean_absolute_difference_as_percent_of_the_mean_size": 11.4, "mean_absolute_difference_in_changes_between_members_as_percent_of_their_mean_size": 27.1}, "RPBE-D3 against r²SCAN+rVV10": {"on_each_member's_sign": {"agree": 6, "disagree": 0}, "on_each_pair's_order": {"agree": 9, "disagree": 0, "too_close_to_tell": 6}, "mean_difference": 0.0467, "mean_absolute_difference_as_percent_of_the_mean_size": 11.4, "mean_absolute_difference_in_changes_between_members_as_percent_of_their_mean_size": 35.1}, "HSE06-D3 against r²SCAN+rVV10": {"on_each_member's_sign": {"agree": 6, "disagree": 0}, "on_each_pair's_order": {"agree": 9, "disagree": 0, "too_close_to_tell": 6}, "mean_difference": -0.0217, "mean_absolute_difference_as_percent_of_the_mean_size": 6.1, "mean_absolute_difference_in_changes_between_members_as_percent_of_their_mean_size": 12.4}, "ωB97M-V against r²SCAN+rVV10": {"on_each_member's_sign": {"agree": 6, "disagree": 0}, "on_each_pair's_order": {"agree": 9, "disagree": 0, "too_close_to_tell": 6}, "mean_difference": -0.04, "mean_absolute_difference_as_percent_of_the_mean_size": 9.8, "mean_absolute_difference_in_changes_between_members_as_percent_of_their_mean_size": 14.3}}}]}